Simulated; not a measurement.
{"series": "Adsorption of the carboxylic acids, RCOOH, on bare anatase TiO₂(101)", "what_changes": "the group R", "about": "These values are gathered from the members' own records, and the series may have further members that aren't given here. A pair of members is compared in the methods that have both. The methods disagree on it if two put it in opposite orders, each by more than any stated margin, and it's otherwise too close to tell if one is within that margin. Signs are counted likewise. A percentage is null where the mean size is within the margin. Agreement between methods doesn't show that they're right.", "quantities": [{"quantity": "adsorption energy, in eV", "methods_and_checks": ["Plane-wave PAW DFT, with one adsorbate in a periodic slab's cell. A learned potential proposed the poses, r²SCAN+rVV10 relaxed the best, and the other functionals took its lowest structure, which they relaxed again on metals and left as it was elsewhere, so another form may be lower in them. Each value is for the lowest structure found in which the adsorbate stays whole, counted from the clean slab and the free adsorbate, and is negative for binding. A member that reacted in every start, or in effect in its lowest structure, is missing. Reactions weren't searched for and no barrier was calculated, so a member with no remark on a lower product may be only metastable too. Members can also differ in their cell, as each one's coverage shows, and unlike surfaces in their slab's thickness and in how fully they're ended."], "members": [{"member": "HCOOH", "note": "0.9 per nm²; O bonded to the surface's Ti at 2.12 Å, hydrogen-bonded", "r²SCAN+rVV10": -1.27, "rev-vdW-DF2": -1.09, "RPBE-D3": -0.9, "HSE06-D3": -1.22, "ωB97M-V": -1.2}, {"member": "AcOH", "note": "0.9 per nm²; O bonded to the surface's Ti at 2.09 Å, hydrogen-bonded", "r²SCAN+rVV10": -1.37, "rev-vdW-DF2": -1.18, "RPBE-D3": -0.98, "HSE06-D3": -1.33, "ωB97M-V": -1.32}, {"member": "EtCOOH", "note": "0.9 per nm²; O bonded to the surface's Ti at 2.09 Å, hydrogen-bonded", "r²SCAN+rVV10": -1.46, "rev-vdW-DF2": -1.24, "RPBE-D3": -1.1, "HSE06-D3": -1.43, "ωB97M-V": -1.42}, {"member": "CF3COOH", "note": "0.9 per nm²; O bonded to the surface's Ti at 2.14 Å, hydrogen-bonded; its class is unchecked against measurements", "r²SCAN+rVV10": -1.33, "rev-vdW-DF2": -1.11, "RPBE-D3": -0.91, "HSE06-D3": -1.25, "ωB97M-V": -1.26}], "agreement": {"margin": 0.05, "all methods": {"on_each_member's_sign": {"agree": 4, "disagree": 0}, "on_each_pair's_order": {"agree": 4, "disagree": 0, "too_close_to_tell": 2}}, "rev-vdW-DF2 against r²SCAN+rVV10": {"on_each_member's_sign": {"agree": 4, "disagree": 0}, "on_each_pair's_order": {"agree": 4, "disagree": 0, "too_close_to_tell": 2}, "mean_difference": 0.203, "mean_absolute_difference_as_percent_of_the_mean_size": 14.9, "mean_absolute_difference_in_changes_between_members_as_percent_of_their_mean_size": 24.6}, "RPBE-D3 against r²SCAN+rVV10": {"on_each_member's_sign": {"agree": 4, "disagree": 0}, "on_each_pair's_order": {"agree": 4, "disagree": 0, "too_close_to_tell": 2}, "mean_difference": 0.385, "mean_absolute_difference_as_percent_of_the_mean_size": 28.4, "mean_absolute_difference_in_changes_between_members_as_percent_of_their_mean_size": 32.8}, "HSE06-D3 against r²SCAN+rVV10": {"on_each_member's_sign": {"agree": 4, "disagree": 0}, "on_each_pair's_order": {"agree": 4, "disagree": 0, "too_close_to_tell": 2}, "mean_difference": 0.05, "mean_absolute_difference_as_percent_of_the_mean_size": 3.7, "mean_absolute_difference_in_changes_between_members_as_percent_of_their_mean_size": 26.2}, "ωB97M-V against r²SCAN+rVV10": {"on_each_member's_sign": {"agree": 4, "disagree": 0}, "on_each_pair's_order": {"agree": 5, "disagree": 0, "too_close_to_tell": 1}, "mean_difference": 0.0575, "mean_absolute_difference_as_percent_of_the_mean_size": 4.2, "mean_absolute_difference_in_changes_between_members_as_percent_of_their_mean_size": 18.0}}}]}